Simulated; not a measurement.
{"title": "Diffusion of Pt through V₂N, as an interstitial", "series": ["Guests in V₂N, between the sites", "Pt in conducting nitrides, between the sites"], "method": "Plane-wave PAW DFT in our DFT code, in a neutral periodic cell of the ideal crystal, of fixed size, at 0 K, with no zero-point energy or spin–orbit coupling. The learned potential PET-MAD-S 1.6 proposed starting structures, and gives none of the values. r²SCAN relaxed them with quicker settings: a 2×2×2 k-mesh, a smearing of 0.2 eV, coarser grids, larger cores for a host's late metals, and plane waves that fade out around 390 eV. r²SCAN's energies are single points at those structures, on a 6×6×6 mesh (interpolated from a coarser one) with that cutoff at 570 eV and a search for lower electronic and magnetic states, and are extrapolated from a smearing of 0.1 eV to none. PBEsol, RPBE and optB86b-vdW gave single points on the coarse mesh, with spin only where r²SCAN has moments and with those structures stretched to each one's own lattice, and take r²SCAN's correction for the mesh.", "search": "The potential found 23 forms and tried 80 paths between them. r²SCAN then made 29 relaxations, screened the saddles that could matter by single points, and made 24 climbing-image elastic bands, from bent starts. No saddle's vibrations were calculated. The search lets the guest push out a host atom that stays near, but adds no other defect to the ideal crystal. This is diffusion through the perfect lattice, while in a real film grain boundaries are often much faster.", "definitions": "The migration barrier is the highest saddle of the lowest path found on which the guest can travel without end, over the defect's lowest form. The highest saddle over the guest's own element is the solution energy plus the barrier. The guest comes from face-centred cubic Pt. A relaxation volume is by how much the defect would swell the crystal at a fixed shape (which the bulk modulus also assumes), and directions are on the conventional cell's three axes.", "known_errors": "Interstitials' barriers in compounds haven't been checked against measurements. In tests, a final mesh 1.6 times as dense moved 9 barriers by 0.01 eV on average (0.4% of their size, and 0.03 eV at most), and 21 vacancies' formation energies by 0.03 eV on average (1.4% of their size, and 0.13 eV at most). Cells of twice the size moved 14 barriers by 0.09 eV on average (3.0% of their size, and 0.39 eV at most), and 12 vacancies' formation energies by 0.07 eV on average (2.3% of their size, and 0.29 eV at most). VASP in our DFT code's place moved 7 barriers by 0.01 eV on average (0.3% of their size, and 0.02 eV at most), and 4 vacancies' formation energies by 0.01 eV on average (0.3% of their size, and 0.02 eV at most). The search can miss a lower path or form. Of 53 routes that a test searched again, twice as hard and with other potentials, 4 ended with a saddle or a resting form over 0.1 eV lower, and 2 with one that much higher, by up to 23% of the barrier. ", "host": {"name": "V₂N", "structure": "ε-Fe₂N type, a hexagonal metal with half its octahedral holes filled", "space_group": "P-31m (162)", "r²SCAN lattice constants, Å": [4.876, 4.876, 4.515], "r²SCAN bulk modulus, GPa": 287, "supercell": "108 sites, at least 10.75 Å from their images", "formation energy, eV per atom": {"r²SCAN": -1.1, "PBEsol": -1.12, "RPBE": -0.85, "optB86b-vdW": -1.09}, "r²SCAN mean Bader charges, e": {"V": 0.89, "N": -1.79}, "r²SCAN chemical potentials, in eV from the pure elements'": {"V-rich": {"V": 0.0, "N": -3.29}, "N-rich": {"V": -1.64, "N": 0.0}}}, "values": {"migration barrier, eV": {"r²SCAN": 2.76, "PBEsol": 2.51, "RPBE": 2.59, "optB86b-vdW": 2.47}, "solution energy, eV": {"r²SCAN": 4.63, "PBEsol": 4.89, "RPBE": 4.51, "optB86b-vdW": 4.6}, "highest saddle over the guest's own element, eV": {"r²SCAN": 7.39, "PBEsol": 7.4, "RPBE": 7.1, "optB86b-vdW": 7.07}, "directions": "That barrier is for travel within the (0 0 1) plane or any equivalent.", "migration barrier in all three dimensions, eV": {"r²SCAN": 3.11, "PBEsol": 3.24, "RPBE": 2.88, "optB86b-vdW": 3.14}, "agreement": "r²SCAN, PBEsol, RPBE and optB86b-vdW put the migration barrier from 2.47 to 2.76 eV, a spread of 11% of r²SCAN's value."}, "rates": {"about": "Each is log₁₀ of a rate in s⁻¹, as ν exp(−E/kT) with that functional's energy. ν is 3.3 THz, the frequency in a sine-shaped well of the limiting hop's r²SCAN height, length and mass. That leaves out the entropy and the number of equivalent hops, which can add two or more decades, and an error of 0.1 eV is 0.75 decades at 400 °C.", "one interstitial's passages over the highest saddle": {"100 °C": {"r²SCAN": -24.7, "PBEsol": -21.4, "RPBE": -22.5, "optB86b-vdW": -20.8}, "400 °C": {"r²SCAN": -8.1, "PBEsol": -6.3, "RPBE": -6.9, "optB86b-vdW": -5.9}, "800 °C": {"r²SCAN": -0.4, "PBEsol": 0.7, "RPBE": 0.3, "optB86b-vdW": 0.9}}}, "the lowest form, in r²SCAN": {"form": "The guest lies off the sites, 1.05 Å from the nearest. Empty or shared site: N (1.0 Å from the guest). An atom of N (3.2 Å from the guest) lies off the sites, 1.95 Å from an atom of V.", "guest's nearest atoms' distances, Å": {"V": [2.26, 2.26, 2.26, 2.69, 2.69, 2.69, 2.82, 2.82, 2.82]}, "guest's Bader charge, e": -1.75, "guest's Bader volume, Å³": 20.6, "guest's moment, μB": 0.0, "relaxation volume, Å³": 20.9, "atoms around the guest (x y z from it, Å)": "V -1.32 -1.81 -0.30; V -0.90 2.05 -0.31; V 2.23 -0.24 -0.31; V 0.82 1.43 2.13; V 0.83 -1.42 2.13; V -1.65 -0.01 2.13; V -1.62 0.01 -2.31; V 0.80 -1.41 -2.31; V 0.82 1.40 -2.31; N 0.03 2.94 1.12; N 2.53 -1.50 1.12; N -2.56 -1.44 1.12; N -2.50 1.45 -1.24; N 0.00 -2.89 -1.24; N 2.51 1.44 -1.24; N 0.00 0.00 3.17; V -3.28 0.01 -0.09; V 1.63 -2.84 -0.09; V 1.65 2.83 -0.09; N 0.00 0.00 -3.46"}, "the highest saddle, in r²SCAN": {"on a hop in which": "the guest moves 1.16 Å", "guest's nearest atoms' distances, Å": {"V": [2.21, 2.22, 2.49, 2.5, 2.51, 2.51], "N": [2.55, 2.59, 2.76, 2.76, 2.76, 2.76]}, "guest's Bader charge, e": -1.09, "guest's Bader volume, Å³": 17.3, "guest's moment, μB": 0.0, "relaxation volume, Å³": 17.5, "atoms around the guest (x y z from it, Å)": "V 0.69 -1.19 1.73; V -0.71 1.23 -1.70; V 2.05 -0.77 -1.19; V -0.36 -2.16 -1.19; V 0.34 2.19 1.18; V -2.07 0.80 1.18; N 1.27 -2.21 0.00; N -1.30 2.25 0.01; N 1.20 0.73 -2.37; N -1.23 -0.68 -2.37; N 1.21 0.71 2.38; N -1.23 -0.69 2.38; V 2.74 0.67 1.13; V -1.95 -2.04 1.13; V 1.93 2.07 -1.13; V -2.76 -0.64 -1.13"}, "path": {"about": "Energies here are r²SCAN's with the quicker settings, over form A, which is the lowest with the final ones. These hops can be repeated without end, and each round advances the guest by 2.44 Å along [0 1 0] on average.", "forms": {"A": {"energy, eV": 0.0, "form": "The guest lies off the sites, 1.05 Å from the nearest. Empty or shared site: N (1.0 Å from the guest). An atom of N (3.2 Å from the guest) lies off the sites, 1.95 Å from an atom of V."}, "B": {"energy, eV": 2.09, "form": "The guest lies off the sites, 1.48 Å from the nearest. Empty or shared sites: V (1.5 Å from the guest), V (1.5 Å from the guest). An atom of V (2.2 Å from the guest) lies off the sites, 1.97 Å from an atom of N. An atom of V (2.2 Å from the guest) lies off the sites, 1.97 Å from an atom of N."}}, "hops": [{"from": "B", "to": "B", "in which": "the guest moves 1.16 Å", "top, eV": 2.68}, {"from": "B", "to": "B", "in which": "the guest moves 1.43 Å", "top, eV": 2.33}]}, "run_times": ["r²SCAN relaxation of the perfect supercell, in our DFT code (108 atoms): 55 s on 16 vCPUs (AMD EPYC).", "r²SCAN single points at the full cutoff, on the fine mesh with a search for lower electronic states, and on the coarse mesh, in our DFT code, 5 runs (108 to 109 atoms): 38 to 62 s each on one H100.", "single points in PBEsol, RPBE, optB86b-vdW, in our DFT code, 2 runs (108 to 109 atoms): 10 to 41 s each on one H100.", "relaxations of a reference crystal or molecule in each functional, in our DFT code, 8 runs (1 to 9 atoms): 5 to 78 s each on 8 vCPUs (AMD EPYC, AMD EPYC 9755).", "a search for forms and paths with the learned potential PET-MAD-S 1.6, which only proposes structures (109 atoms): 1,037 s on 8 vCPUs (Intel Xeon).", "a stretch of the search for the lowest path, which is many r²SCAN relaxations and elastic bands, in our DFT code (109 atoms): 733 s on one H100."]}